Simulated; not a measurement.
{"series": "Pairs of Hf on a site of Ge with a defect on a site of O in quartz-type GeO2, at the charge 0", "what_changes": "the partner", "about": "These values are gathered from the members' own records, and the series may have further members that aren't given here. A pair of members is compared in the methods that have both. The methods disagree on it if two put it in opposite orders, each by more than any stated margin, and it's otherwise too close to tell if one is within that margin. Signs are counted likewise. A percentage is null where the mean size is within the margin. Agreement between methods doesn't show that they're right.", "quantities": [{"quantity": "the relaxation volume, in Å³", "methods_and_checks": ["Plane-wave PAW DFT, from supercells' stresses, with each method on its own lattice. Against measurements, and as a share of their mean size, HSE06 missed the volumes of 12 dopants in Si, Ge, GaAs and diamond by 20% on average, the pressure shifts of 16 levels in Si, Ge, GaAs and InP by 19%, and the traceless dipoles of 6 defects in Si and diamond by 26%, with every clear sign right. Most of those levels' shifts are largely the band's own. No other host was checked, and so no oxide or nitride."], "members": [{"member": "N on a site of O", "note": "In the search this pair lay above its separated parts at every Fermi level, so it isn't bound, and would last only while they can't move.", "HSE06": 21.0, "DD-r²SCAN": 19.2, "r²SCAN": 17.3}, {"member": "a vacancy of O", "note": "In the search this pair lay above its separated parts at every Fermi level, so it isn't bound, and would last only while they can't move.", "HSE06": 8.9, "DD-r²SCAN": 7.3, "r²SCAN": 5.0}], "agreement": {"margin": 0.7, "all methods": {"on_each_member's_sign": {"agree": 2, "disagree": 0}, "on_each_pair's_order": {"agree": 1, "disagree": 0}}, "DD-r²SCAN against HSE06": {"on_each_member's_sign": {"agree": 2, "disagree": 0}, "on_each_pair's_order": {"agree": 1, "disagree": 0}, "mean_difference": -1.7, "mean_absolute_difference_as_percent_of_the_mean_size": 11.4, "mean_absolute_difference_in_changes_between_members_as_percent_of_their_mean_size": 1.7}, "r²SCAN against HSE06": {"on_each_member's_sign": {"agree": 2, "disagree": 0}, "on_each_pair's_order": {"agree": 1, "disagree": 0}, "mean_difference": -3.8, "mean_absolute_difference_as_percent_of_the_mean_size": 25.4, "mean_absolute_difference_in_changes_between_members_as_percent_of_their_mean_size": 1.7}}}]}